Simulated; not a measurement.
{"material": "F-43m NbRuSb(110) on F-43m BAs(110)", "family": "junctions of semiconductors and insulators", "design": {"substrate": "BAs", "film": "NbRuSb", "fit": 1}, "method": "One abrupt interface between two stoichiometric slabs in vacuum, at 0 K, with the film strained to the substrate. Indices are on the axes of each space group's standard setting. Each crystal was relaxed beforehand in r²SCAN+rVV10 in VASP. The learned potential PET-MAD ranked its faces and endings, and with D3 chose the arrangement, and but for magnetic metals and some other magnets set the film's thinning and inner displacements and each slab's far face, which DFT holds as they are. r²SCAN+rVV10 in our DFT code (PAW, 480 eV, dipole correction) relaxed up to 6 Å on each side of the interface, and the same atoms of each slab alone, for up to three pairs of endings. The values are those of the pair with the highest work of separation less the cost of its two cuts, which is the potential's less what the bare slabs gain in DFT. Band edges are those of the unstrained bulk crystals in HSE06, plus any spin–orbit shift from r²SCAN in VASP, lined up by the atoms' potentials in each slab's middle, and followed to the interface along any field there.", "check_against_measurements": {"summary": "The valence offsets were compared with published measurements on 103 pairs, whatever face was measured, and the conduction offsets on 40, many of them derived from measured gaps. They were 0.91 and 0.93 eV off (root mean square). Half of the valence offsets were within 0.38 eV, but 19 missed by over 1 eV, and the worst by 3.9 eV. Sorted afterwards, those with a face that is said to be made neutral by a partly filled plane, or with a warning of a field, did no better than predicting no change, and those with a gap of over 6 eV were about 1.2 eV off. The work and the dipole are unchecked. About a fifth of the library was added after this comparison: most of its magnets, ordered alloys and semimetals, every crystal of over 24 atoms, and those with Pr, Nd or a noble gas.", "properties": {"valence offset": {"bar": "missed, with a mean error in a change of 0.92 eV, against a bar of 0.35 and 1.76 for predicting no change", "least_change_taken_as_resolved": "0.95 eV"}, "conduction offset": {"bar": "missed, with a mean error in a change of 0.70 eV, against a bar of 0.35 and 1.42 for predicting no change", "least_change_taken_as_resolved": "0.95 eV"}}}, "known_limit": "Our DFT code often warns that a k-mesh, which is shifted off Γ, lacks the crystal's symmetry. For 107 bulk crystals with that warning, the HSE06 gaps were within 0.1 eV of VASP's. Its effect on the slabs is untested.", "warnings": ["Nothing tests how far the two crystals would react in time, or whether this interface could be grown. Other faces, endings or oxygen contents can give very different values."], "caution": "Some of these results are doubtful; see the notes after them.", "substrate": {"formula": "BAs", "space_group": "F-43m", "lattice_lengths_A": [4.78, 4.78, 4.78], "face": "(110)", "cells_in_the_ending": 1, "outer_planes_before_relaxing": "BAs, BAs at 1.7 Å", "on_the_relaxed_bare_face": "each element's outermost atom lies at a depth of 0.0 Å for As and 0.5 Å for B", "hse06_gap_eV": 1.75, "r2scan_rvv10_gap_without_spin_orbit_coupling_eV": 1.34, "spin_orbit_coupling_included": true, "bare_ionisation_energy_eV": 5.45, "bare_electron_affinity_eV": 3.69}, "film": {"formula": "NbRuSb", "space_group": "F-43m", "lattice_lengths_A": [6.15, 6.15, 6.15], "face": "(110)", "cells_in_the_ending": 1, "outer_planes_before_relaxing": "NbRuSb, NbRuSb at 2.2 Å", "on_the_relaxed_bare_face": "each element's outermost atom lies at a depth of 0.0 Å for Sb, 0.4 Å for Ru and 0.5 Å for Nb", "note": "The lattice lengths are the unstrained crystal's, and the bare levels the strained film's.", "hse06_gap_eV": 0.99, "r2scan_rvv10_gap_without_spin_orbit_coupling_eV": 0.56, "spin_orbit_coupling_included": true, "bare_ionisation_energy_eV": 4.72, "bare_electron_affinity_eV": 3.72}, "fit": "2 cells of NbRuSb(110) on 3 of BAs(110), with [001] along [1-1-2], in 48.5 Å² and 150 atoms; the film is strained by −4.8% and −4.8% in the plane and +4.8% along its normal", "values": {"valence_offset_eV": -0.06, "conduction_offset_eV": -0.83, "work_of_separation_J_per_m2": 2.03, "shortest_distance_across_A": 2.22, "interface_dipole_eV": -0.8, "alignment": "between types I and II, as the two valence edges are nearly level"}, "standard_errors": {}, "definitions": {"valence_offset_eV": "The film's valence edge less the substrate's.", "conduction_offset_eV": "The film's conduction edge less the substrate's.", "work_of_separation_J_per_m2": "The energy to part the interface into two relaxed slabs, with the film still strained.", "shortest_distance_across_A": "The shortest distance between an atom of the substrate and one of the film.", "interface_dipole_eV": "How far joining raises the film's levels against the substrate's, from where a common vacuum level puts them."}, "search": ["the learned potential PET-MAD, with D3's dispersion, relaxed 32 placings, and has a work of separation of 2.24 J/m² for this one", "BAs ends, before relaxing and in one cell of its face, in BAs, BAs at 1.7 Å", "NbRuSb ends, before relaxing and in one cell of its face, in NbRuSb, NbRuSb at 2.2 Å"], "other_endings": [], "bonding": "shortest distance across 2.22 Å (Ru–B, the film's atom first); contacts within 1.17 times their covalent radii and 0.7 Å of both atoms' shortest: Ru–B 4.1 per nm² at 2.22–2.27 Å, Sb–B 2.1 per nm² at 2.43 Å, Nb–B 4.1 per nm² at 2.44–2.47 Å, Ru–As 4.1 per nm² at 2.47–2.62 Å, Nb–As 6.2 per nm² at 2.57–3.08 Å, Sb–As 2.1 per nm² at 2.75 Å", "structure": {"cell_A": [[3.38, 4.78, 0.0], [-6.761, 4.78, 0.0], [0.0, 0.0, 60.48]], "symbols": "B As B As B As B As B As B As B As B As B As B As B As B As B As B As B As B As B As B As B As B As B As B As B As B As B As B As B As B As B As B As B As B As B As B As B As B As B As B As B As B As B As B As Nb Ru Sb Nb Ru Sb Nb Ru Sb Nb Ru Sb Nb Ru Sb Nb Ru Sb Nb Ru Sb Nb Ru Sb Nb Ru Sb Nb Ru Sb Nb Ru Sb Nb Ru Sb Nb Ru Sb Nb Ru Sb Nb Ru Sb Nb Ru Sb Nb Ru Sb Nb Ru Sb Nb Ru Sb Nb Ru Sb Nb Ru Sb Nb Ru Sb", "substrate_atoms": 84, "positions_from_the_learned_potential_A": [[-1.69, 6.9, 7.2], [-3.38, 5.9, 6.67], [-3.38, 9.56, 8.49], [-5.07, 3.61, 8.51], [-1.69, 7.16, 10.21], [-3.38, 5.97, 10.2], [-3.38, 4.78, 11.89], [-1.69, 8.37, 11.89], [-1.69, 7.17, 13.58], [-3.38, 5.98, 13.58], [-3.38, 4.78, 15.27], [-5.07, 3.59, 15.27], [-1.69, 7.17, 16.96], [-3.38, 5.98, 16.96], [-3.38, 9.56, 18.65], [-5.07, 3.59, 18.65], [-1.69, 7.17, 20.34], [-3.38, 5.98, 20.34], [-3.38, 4.78, 22.03], [-5.07, 3.59, 22.03], [-1.69, 7.17, 23.72], [-3.38, 5.98, 23.72], [-3.39, 4.78, 25.42], [-1.7, 8.37, 25.4], [-1.72, 7.17, 27.05], [-3.4, 5.98, 27.13], [-3.42, 4.84, 28.87], [-1.62, 8.16, 28.85], [-5.07, 6.9, 7.2], [-0.0, 1.12, 6.67], [-0.0, 4.78, 8.49], [1.69, 3.61, 8.51], [-5.07, 7.16, 10.21], [0.0, 1.19, 10.2], [0.0, 0.0, 11.89], [1.69, 3.59, 11.89], [1.69, 2.39, 13.58], [0.0, 1.2, 13.58], [0.0, 0.0, 15.27], [1.69, 3.59, 15.27], [-5.07, 7.17, 16.96], [0.0, 1.2, 16.96], [-0.0, 4.78, 18.65], [1.69, 3.59, 18.65], [1.69, 2.39, 20.34], [0.0, 1.2, 20.34], [0.0, 0.0, 22.03], [1.69, 3.59, 22.03], [-5.07, 7.17, 23.72], [-0.0, 1.2, 23.72], [-3.38, 9.55, 25.42], [1.68, 3.58, 25.38], [-5.08, 7.15, 27.05], [0.03, 1.15, 27.16], [-3.3, 9.45, 28.87], [1.59, 3.73, 28.58], [-1.69, 2.12, 7.2], [-0.0, 5.9, 6.67], [-3.38, 4.78, 8.49], [-1.69, 3.61, 8.51], [-1.69, 2.38, 10.21], [0.0, 5.97, 10.2], [0.0, 4.78, 11.89], [-1.69, 3.59, 11.89], [-1.69, 2.39, 13.58], [0.0, 5.98, 13.58], [0.0, 4.78, 15.27], [-1.69, 3.59, 15.27], [-1.69, 2.39, 16.96], [0.0, 5.98, 16.96], [-3.38, 4.78, 18.65], [-1.69, 3.59, 18.65], [-1.69, 2.39, 20.34], [0.0, 5.98, 20.34], [0.0, 4.78, 22.03], [-1.69, 3.59, 22.03], [-1.69, 2.39, 23.72], [-0.0, 5.98, 23.72], [0.01, 4.78, 25.39], [-1.68, 3.59, 25.39], [-1.65, 2.35, 27.05], [-0.01, 6.05, 27.04], [-0.05, 4.97, 28.72], [-1.65, 3.71, 28.54], [-4.24, 8.23, 53.5], [-3.37, 5.89, 53.5], [-2.63, 3.35, 53.81], [-4.22, 4.68, 51.41], [-3.38, 9.45, 51.35], [-2.57, 7.01, 51.3], [-0.83, 5.88, 49.06], [-3.36, 5.89, 49.06], [-5.95, 5.82, 49.1], [-4.21, 4.69, 46.81], [0.02, 7.09, 46.81], [-2.56, 7.01, 46.81], [-0.83, 5.88, 44.53], [-3.36, 5.89, 44.53], [-2.56, 3.43, 44.53], [-4.21, 4.69, 42.25], [0.02, 7.09, 42.25], [-2.56, 7.01, 42.25], [-0.83, 5.88, 39.97], [-3.36, 5.89, 39.97], [-2.56, 3.43, 39.97], [-4.21, 4.69, 37.69], [0.02, 7.09, 37.69], [-2.56, 7.01, 37.69], [-0.82, 5.87, 35.43], [-3.37, 5.9, 35.43], [-2.55, 3.45, 35.45], [-4.22, 4.7, 33.17], [0.02, 7.05, 33.25], [-2.56, 7.01, 33.19], [-0.92, 6.13, 30.73], [-3.35, 5.85, 30.88], [-2.48, 3.42, 31.12], [-0.86, 5.84, 53.5], [0.01, 3.5, 53.5], [-6.01, 5.74, 53.81], [-0.84, 2.29, 51.41], [0.0, 7.06, 51.35], [0.81, 4.62, 51.3], [-4.21, 8.27, 49.06], [0.02, 3.5, 49.06], [-2.57, 3.43, 49.1], [-0.83, 2.3, 46.81], [-3.36, 9.48, 46.81], [0.82, 4.62, 46.81], [-4.21, 8.27, 44.53], [0.02, 3.5, 44.53], [-5.94, 5.82, 44.53], [-0.83, 2.3, 42.25], [-3.36, 9.48, 42.25], [0.82, 4.62, 42.25], [-4.21, 8.27, 39.97], [0.02, 3.5, 39.97], [-5.94, 5.82, 39.97], [-0.83, 2.3, 37.69], [-3.36, 9.48, 37.69], [0.82, 4.62, 37.69], [-4.22, 8.29, 35.41], [0.04, 3.5, 35.38], [-5.94, 5.82, 35.43], [-0.82, 2.29, 33.19], [-3.36, 9.5, 33.14], [0.8, 4.59, 32.97], [-4.01, 8.25, 30.85], [0.08, 3.68, 30.53], [0.77, 1.16, 30.85]], "relaxed_positions_A": [[-1.69, 6.9, 7.2], [-3.38, 5.9, 6.67], [-3.38, 9.56, 8.49], [-5.07, 3.61, 8.51], [-1.69, 7.16, 10.21], [-3.38, 5.97, 10.2], [-3.38, 4.78, 11.89], [-1.69, 8.37, 11.89], [-1.69, 7.17, 13.58], [-3.38, 5.98, 13.58], [-3.38, 4.78, 15.27], [-5.07, 3.59, 15.27], [-1.69, 7.17, 16.96], [-3.38, 5.98, 16.96], [-3.38, 9.56, 18.65], [-5.07, 3.59, 18.65], [-1.69, 7.17, 20.34], [-3.38, 5.98, 20.34], [-3.38, 4.78, 22.03], [-5.07, 3.59, 22.03], [-1.69, 7.17, 23.72], [-3.38, 5.98, 23.72], [-3.39, 4.78, 25.43], [-1.7, 8.37, 25.4], [-1.72, 7.19, 27.07], [-3.39, 5.98, 27.14], [-3.41, 4.86, 28.91], [-1.6, 8.17, 28.88], [-5.07, 6.9, 7.2], [-0.0, 1.12, 6.67], [-0.0, 4.78, 8.49], [1.69, 3.61, 8.51], [-5.07, 7.16, 10.21], [0.0, 1.19, 10.2], [0.0, 0.0, 11.89], [1.69, 3.59, 11.89], [1.69, 2.39, 13.58], [0.0, 1.2, 13.58], [0.0, 0.0, 15.27], [1.69, 3.59, 15.27], [-5.07, 7.17, 16.96], [0.0, 1.2, 16.96], [0.0, 4.78, 18.65], [1.69, 3.59, 18.65], [1.69, 2.39, 20.34], [0.0, 1.2, 20.34], [0.0, 0.0, 22.03], [1.69, 3.59, 22.03], [-5.07, 7.17, 23.72], [0.0, 1.2, 23.72], [-3.38, 9.55, 25.42], [1.68, 3.58, 25.39], [-5.08, 7.16, 27.07], [0.03, 1.15, 27.15], [-3.29, 9.48, 28.89], [1.59, 3.73, 28.61], [-1.69, 2.12, 7.2], [-0.0, 5.9, 6.67], [-3.38, 4.78, 8.49], [-1.69, 3.61, 8.51], [-1.69, 2.38, 10.21], [0.0, 5.97, 10.2], [0.0, 4.78, 11.89], [-1.69, 3.59, 11.89], [-1.69, 2.39, 13.58], [0.0, 5.98, 13.58], [0.0, 4.78, 15.27], [-1.69, 3.59, 15.27], [-1.69, 2.39, 16.96], [0.0, 5.98, 16.96], [-3.38, 4.78, 18.65], [-1.69, 3.59, 18.65], [-1.69, 2.39, 20.34], [0.0, 5.98, 20.34], [0.0, 4.78, 22.03], [-1.69, 3.59, 22.03], [-1.69, 2.39, 23.72], [0.0, 5.98, 23.72], [0.01, 4.79, 25.41], [-1.68, 3.59, 25.39], [-1.65, 2.35, 27.06], [-0.01, 6.06, 27.06], [-0.06, 4.96, 28.75], [-1.66, 3.7, 28.56], [-4.24, 8.19, 53.54], [-3.37, 5.84, 53.54], [-2.63, 3.31, 53.85], [-4.22, 4.64, 51.45], [-3.38, 9.41, 51.39], [-2.57, 6.97, 51.34], [-0.83, 5.84, 49.1], [-3.36, 5.85, 49.1], [-5.95, 5.77, 49.14], [-4.21, 4.65, 46.85], [0.02, 7.04, 46.85], [-2.56, 6.97, 46.85], [-0.83, 5.84, 44.57], [-3.36, 5.85, 44.57], [-2.56, 3.39, 44.57], [-4.21, 4.65, 42.29], [0.02, 7.04, 42.29], [-2.56, 6.97, 42.29], [-0.83, 5.84, 40.01], [-3.36, 5.85, 40.01], [-2.56, 3.39, 40.01], [-4.21, 4.65, 37.73], [0.02, 7.04, 37.73], [-2.56, 6.97, 37.73], [-0.82, 5.83, 35.46], [-3.37, 5.85, 35.47], [-2.56, 3.4, 35.49], [-4.23, 4.65, 33.19], [0.03, 7.0, 33.29], [-2.55, 6.95, 33.25], [-0.91, 6.13, 30.76], [-3.37, 5.86, 30.95], [-2.5, 3.4, 31.16], [-0.86, 5.8, 53.54], [0.01, 3.45, 53.54], [-6.01, 5.7, 53.85], [-0.84, 2.25, 51.45], [0.0, 7.02, 51.39], [0.81, 4.58, 51.34], [-4.21, 8.23, 49.1], [0.02, 3.45, 49.1], [-2.57, 3.38, 49.14], [-0.83, 2.25, 46.85], [-3.36, 9.43, 46.85], [0.82, 4.58, 46.85], [-4.21, 8.23, 44.57], [0.02, 3.46, 44.57], [-5.94, 5.78, 44.57], [-0.83, 2.25, 42.29], [-3.36, 9.43, 42.29], [0.82, 4.58, 42.29], [-4.21, 8.23, 40.01], [0.02, 3.46, 40.01], [-5.94, 5.78, 40.01], [-0.83, 2.25, 37.73], [-3.36, 9.43, 37.73], [0.82, 4.58, 37.73], [-4.22, 8.24, 35.44], [0.04, 3.46, 35.41], [-5.94, 5.77, 35.46], [-0.81, 2.25, 33.21], [-3.35, 9.44, 33.15], [0.81, 4.56, 32.99], [-3.96, 8.21, 30.85], [0.05, 3.66, 30.54], [0.74, 1.16, 30.88]], "largest_force_eV_per_A": 0.016}, "notes_on_the_results": {"warnings": ["The slab of NbRuSb carries a field, by which its levels are put 0.17 eV lower at the interface than in its middle. The values are less sure for that.", "Alone, the slab of NbRuSb has states deep in its gap, as a face that isn't fully reconstructed does. Its bare levels, the dipole and the work may therefore be far from a real surface's, and so may the line-up where the crystals hardly bond.", "The joined cell has next to no gap in r²SCAN, so the offsets depend on how the states there are filled."]}, "run_times": ["structure search with the learned potential PET-MAD and D3 (150 atoms): 430 s on 16 vCPUs (AMD EPYC).", "r²SCAN+rVV10 potentials and edges of a bulk crystal in our DFT code, 2 runs (2 to 3 atoms): 4 to 7 s each on 16 vCPUs (AMD EPYC, Intel Xeon).", "HSE06 band edges of a bulk crystal in our DFT code, 2 runs (2 to 3 atoms): 8 to 9 s each on 16 vCPUs (AMD EPYC, Intel Xeon).", "r²SCAN+rVV10 relaxation of a slab in our DFT code, 3 runs (66 to 150 atoms): 75 to 802 s each on 16 vCPUs (AMD EPYC, Intel Xeon).", "r²SCAN+rVV10 single point of a slab in our DFT code, 3 runs (66 to 150 atoms): 46 to 269 s each on 16 vCPUs (AMD EPYC, Intel Xeon)."]}